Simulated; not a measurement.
{"title": "Ordered monolayers of R–COOH (R = pentafluorophenyl) on bare Ni(111)", "method": "Plane-wave PAW DFT in VASP 6.6.1, at 0 K with no vibrations. rev-vdW-DF2 relaxed the structures, and r²SCAN+rVV10, optB88-vdW and BEEF-vdW are single points on those. The three vdW-DFs use VASP's recommended PAW datasets at 500 eV, and r²SCAN+rVV10 harder ones at 600 eV. The single points have real-space projectors, a dipole correction and on a metal a finer mesh of k-points than the relaxations. Smearing is Gaussian, of 0.15 eV on a metal and otherwise 0.03, and energies are extrapolated to none. At each density, rigid molecules with extended chains were packed from random starts, the learned potential PET-MAD-S with D3 relaxed and varied the best of those, and DFT relaxed the lowest few. The free molecule is the lowest of up to four conformers, with its chain extended. Further searches started with a ring lying flat on the face, and at each density also with an upright molecule beside it. That one had to stay bound to the face. The face is a ferromagnet, with collinear spins.", "known_errors": "This kind of calculation missed our marks against measured monolayers, each of which was compared at its measured density, or else at the one with the lowest energy per molecule. For 33 layers the change of work function was off by 0.5 to 0.6 eV (69 to 87%, by the functional), mostly too negative, which is about as poor as guessing one value. Only 8 of those were measured from a clean face, and there rev-vdW-DF2 was off by 0.4 eV (56%). The tilts of 22 were off by 23° (109%), mostly too large. The thicknesses of 13 were off by 18%, and the densities of 18 by 19%, both mostly too small. The energies are unchecked. A second, harder search of 55 random layers found a packing over 0.1 eV lower for 3 of them, by up to 0.3 eV (16%). It moved their changes of work function, which depend strongly on the packing, by about 0.14 eV (12%) on average, and by up to 1.6 eV. Finer k-points moved 16 layers' energies by at most 0.02 eV (0.3% on average). The layer is a perfect crystal with at most three molecules in its cell, on a flat face. So small a cell can space the heads unevenly, which overstates a layer's crowding. A real layer has disordered chains, domains and pinholes, and may rebuild the face, as thiolates do on Cu, Ag and Au by binding adatoms. The search started from the stated form of the head, with acidic protons free to move, so another form may be lower. No barrier to forming the layer, or to its falling apart, was calculated. The energies leave out the entropy that a gas loses on binding, and any solvent, so they don't by themselves say which density forms. ", "face": {"name": "bare Ni(111)", "made": "The slab was cut from the bulk crystal, with 4 atomic layers. The lowest 2 are held at the bulk's places. It keeps the lattice constants of r²SCAN+rVV10, and was relaxed again in each layer's own cell."}, "molecule": {"formula": "C₇HF₅O₂", "smiles": "OC(=O)c1c(F)c(F)c(F)c(F)c1F", "R": "pentafluorophenyl"}, "equation": "R–COOH → RCOO* + ½ H₂", "notation": "* marks what is on the face, and a negative energy is downhill from the clean face and the gas. A tilt is from the face's normal, and the thickness runs from the clean face's highest atom to each molecule's highest, both other than H, and is averaged over the cell's molecules. The change of work function is that of the vacuum level over the face, against that under the slab. The change of moment is the whole cell's spin less the clean slab's, and is uncertain by about 0.2 μB, a third of a thiolate's.", "layers": [{"molecules_per_nm²": 3.85, "area_per_molecule_Å²": 26.0, "molecules_in_the_cell": 2, "k_points": "4×9, and 3×6 in r²SCAN+rVV10", "energy_of_the_equation_per_molecule_eV": {"rev-vdW-DF2": -1.35, "r²SCAN+rVV10": -1.76, "optB88-vdW": -1.65, "BEEF-vdW": -1.1}, "energy_per_area_in_rev-vdW-DF2_eV_per_nm²": -5.2, "change_of_work_function_eV": {"rev-vdW-DF2": 0.08, "r²SCAN+rVV10": 0.14, "optB88-vdW": 0.14, "BEEF-vdW": 0.29}, "change_of_moment_per_molecule_μB": {"rev-vdW-DF2": 0.2, "r²SCAN+rVV10": 0.1, "optB88-vdW": 0.2, "BEEF-vdW": 0.2}, "work_function_of_the_clean_slab_eV": {"rev-vdW-DF2": 5.37, "r²SCAN+rVV10": 5.01, "optB88-vdW": 5.38, "BEEF-vdW": 5.28}, "tilt_of_each_tail_degrees": [22, 5], "thickness_Å": 8.0, "each_molecule's_bonds_to_the_face_Å": ["O–Ni 1.93, O–Ni 1.94", "O–Ni 1.92, O–Ni 1.94"], "packings_relaxed_with_the_potential": 80, "DFT's_other_packings_above_it_eV_per_molecule": [0.04, 0.06]}, {"molecules_per_nm²": 3.21, "area_per_molecule_Å²": 31.2, "molecules_in_the_cell": 2, "k_points": "3×9, and 3×6 in r²SCAN+rVV10", "energy_of_the_equation_per_molecule_eV": {"rev-vdW-DF2": -1.28, "r²SCAN+rVV10": -1.7, "optB88-vdW": -1.55, "BEEF-vdW": -1.0}, "energy_per_area_in_rev-vdW-DF2_eV_per_nm²": -4.1, "change_of_work_function_eV": {"rev-vdW-DF2": 0.08, "r²SCAN+rVV10": 0.13, "optB88-vdW": 0.13, "BEEF-vdW": 0.27}, "change_of_moment_per_molecule_μB": {"rev-vdW-DF2": 0.1, "r²SCAN+rVV10": 0.0, "optB88-vdW": 0.1, "BEEF-vdW": 0.2}, "work_function_of_the_clean_slab_eV": {"rev-vdW-DF2": 5.36, "r²SCAN+rVV10": 5.01, "optB88-vdW": 5.38, "BEEF-vdW": 5.28}, "tilt_of_each_tail_degrees": [11, 3], "thickness_Å": 8.2, "each_molecule's_bonds_to_the_face_Å": ["O–Ni 1.93, O–Ni 1.93", "O–Ni 1.92, O–Ni 1.94"], "packings_relaxed_with_the_potential": 78, "DFT's_other_packings_above_it_eV_per_molecule": [0.03, 0.04, 0.18]}, {"molecules_per_nm²": 2.75, "area_per_molecule_Å²": 36.4, "molecules_in_the_cell": 2, "k_points": "5×5, and 4×4 in r²SCAN+rVV10", "energy_of_the_equation_per_molecule_eV": {"rev-vdW-DF2": -1.18, "r²SCAN+rVV10": -1.62, "optB88-vdW": -1.26, "BEEF-vdW": -0.28}, "energy_per_area_in_rev-vdW-DF2_eV_per_nm²": -3.3, "change_of_work_function_eV": {"rev-vdW-DF2": 0.3, "r²SCAN+rVV10": 0.43, "optB88-vdW": 0.36, "BEEF-vdW": 0.52}, "change_of_moment_per_molecule_μB": {"rev-vdW-DF2": -0.7, "r²SCAN+rVV10": -1.0, "optB88-vdW": -0.7, "BEEF-vdW": -0.7}, "work_function_of_the_clean_slab_eV": {"rev-vdW-DF2": 5.37, "r²SCAN+rVV10": 5.03, "optB88-vdW": 5.38, "BEEF-vdW": 5.28}, "tilt_of_each_tail_degrees": [89, 7], "thickness_Å": 5.6, "each_molecule's_bonds_to_the_face_Å": ["O–Ni 1.94, O–Ni 1.94, C–Ni 1.98, C–Ni 2.01, C–Ni 2.02, C–Ni 2.04, C–Ni 2.04, C–Ni 2.11", "O–Ni 1.90, O–Ni 1.95"], "packings_relaxed_with_the_potential": 54, "DFT's_other_packings_above_it_eV_per_molecule": [0.03, 0.05, 0.17], "doubts": ["Some of these results are doubtful; see the notes after them."], "notes_on_the_results": {"doubts": ["A ring has leant over, and binds the metal through its own carbons, so its values are unlike an upright layer's, which in BEEF-vdW is often the lower."]}}], "between_the_densities": {"molecules_per_nm²_with_the_lowest_energy_per_molecule": {"rev-vdW-DF2": 3.85, "r²SCAN+rVV10": 3.85, "optB88-vdW": 3.85, "BEEF-vdW": 3.85}, "one_density_is_within_0.05_eV_of_the_lowest_in_every_method": true, "energy_of_each_added_molecule_eV": {"from 2.75 to 3.21 per nm²": {"rev-vdW-DF2": -1.9, "r²SCAN+rVV10": -2.2, "optB88-vdW": -3.3, "BEEF-vdW": -5.3}, "from 3.21 to 3.85 per nm²": {"rev-vdW-DF2": -1.7, "r²SCAN+rVV10": -2.1, "optB88-vdW": -2.1, "BEEF-vdW": -1.6}}, "note": "An added molecule's energy is a small difference between two layers, which magnifies their errors several times."}, "structure_of_one_layer": {"molecules_per_nm²": 3.85, "cell_Å": [[1.225, 10.61, 0.0], [-4.901, 0.0, 0.0], [0.0, 0.0, 30.0]], "atoms_Å": ["Ni -1.23 7.78 1.00 held", "Ni 0.00 7.07 3.00 held", "Ni -3.68 6.37 5.03", "Ni -2.43 5.64 6.98", "Ni -2.45 9.90 1.00 held", "Ni -1.23 9.20 3.00 held", "Ni 0.01 8.49 5.03", "Ni -3.66 7.74 7.12", "Ni -3.68 7.78 1.00 held", "Ni -2.45 7.07 3.00 held", "Ni -1.23 6.35 4.99", "Ni -0.01 5.64 6.98", "Ni 0.00 9.90 1.00 held", "Ni -3.68 9.20 3.00 held", "Ni -2.47 8.48 5.01", "Ni -1.24 7.74 6.95", "Ni -2.45 1.41 1.00 held", "Ni -1.23 0.71 3.00 held", "Ni -3.69 10.61 5.07", "Ni -2.45 9.88 6.98", "Ni -3.68 3.54 1.00 held", "Ni -2.45 2.83 3.00 held", "Ni -1.21 2.10 5.02", "Ni 0.00 1.40 7.15", "Ni 0.00 1.41 1.00 held", "Ni -3.68 0.71 3.00 held", "Ni -1.23 10.59 5.02", "Ni -0.02 9.87 7.12", "Ni -1.23 3.54 1.00 held", "Ni 0.00 2.83 3.00 held", "Ni -3.68 2.11 5.04", "Ni -2.44 1.40 6.96", "Ni -2.45 5.66 1.00 held", "Ni -1.23 4.95 3.00 held", "Ni 0.01 4.23 5.02", "Ni -3.67 3.54 7.11", "Ni 0.00 5.66 1.00 held", "Ni -3.68 4.95 3.00 held", "Ni -2.46 4.22 5.02", "Ni -1.23 3.53 6.97", "O -0.30 9.57 9.01", "C 0.20 8.55 9.59", "O 1.03 7.73 9.05", "C -0.23 8.25 10.98", "C -1.30 8.93 11.59", "F -2.00 9.89 10.94", "C -1.73 8.64 12.88", "F -2.77 9.32 13.43", "C -1.12 7.63 13.61", "F -1.54 7.34 14.85", "C -0.07 6.92 13.04", "F 0.55 5.95 13.75", "C 0.36 7.22 11.75", "F 1.40 6.50 11.29", "O 1.21 3.51 9.03", "C 0.75 2.48 9.64", "O 0.19 1.48 9.08", "C 0.88 2.48 11.13", "C 0.02 1.72 11.94", "F -0.98 0.99 11.41", "C 0.12 1.73 13.33", "F -0.75 1.02 14.08", "C 1.11 2.49 13.95", "F 1.22 2.49 15.29", "C 1.98 3.25 13.17", "F 2.94 3.98 13.77", "C 1.86 3.24 11.78", "F 2.78 3.94 11.10"]}, "run_times": ["rev-vdW-DF2 relaxation of a molecule in VASP, with the learned potential PET-MAD-S choosing the steps, 2 runs (15 atoms): 304 to 451 s each on 32 vCPUs (AMD EPYC).", "single points of a molecule in VASP, in rev-vdW-DF2, optB88-vdW, BEEF-vdW (15 atoms): 378 s on 32 vCPUs (AMD EPYC).", "single points of a molecule in VASP, in r²SCAN+rVV10 (15 atoms): 400 s on 32 vCPUs (AMD EPYC).", "rev-vdW-DF2 relaxation of a molecule in VASP, with the learned potential PET-MAD-S choosing the steps (2 atoms): 160 s on 8 vCPUs (AMD EPYC).", "single points of a molecule in VASP, in rev-vdW-DF2, optB88-vdW, BEEF-vdW (2 atoms): 206 s on 8 vCPUs (AMD EPYC).", "single points of a molecule in VASP, in r²SCAN+rVV10 (2 atoms): 183 s on 8 vCPUs (AMD EPYC).", "search over packings with the learned potential PET-MAD-S and D3, 5 runs (68 to 84 atoms): 254 to 900 s each on 32 vCPUs (AMD EPYC, Intel Xeon).", "rev-vdW-DF2 relaxation in VASP, with the learned potential PET-MAD-S choosing the steps, 10 runs (56 to 84 atoms): 1,697 to 20,360 s each on 32 vCPUs (AMD EPYC, Intel Xeon).", "rev-vdW-DF2 relaxation in VASP, with the learned potential PET-MAD-S choosing the steps, 10 runs (28 to 48 atoms): 1,515 to 18,974 s each on 16 vCPUs (AMD EPYC, Intel Xeon).", "single points in VASP, in rev-vdW-DF2, optB88-vdW, BEEF-vdW, with spin, 12 runs (28 to 84 atoms): 4,494 to 15,752 s each on 32 vCPUs (AMD EPYC, Intel Xeon).", "single points in VASP, in r²SCAN+rVV10, with spin, 5 runs (40 to 76 atoms): 9,755 to 20,099 s each on 32 vCPUs (AMD EPYC, Intel Xeon).", "search over packings with the learned potential PET-MAD-S and D3, 2 runs (42 atoms): 202 to 237 s each on 16 vCPUs (AMD EPYC, Intel Xeon).", "single points in VASP, with no result as it passed its time limit: 39,604 s on 32 vCPUs (AMD EPYC).", "single points in VASP, in r²SCAN+rVV10, with spin (84 atoms): 25,581 s on 60 vCPUs (AMD EPYC)."]}